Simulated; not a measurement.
{"formula": "CaZnSb2", "space_group": "Pnma", "property": "Bader charges", "method": {"name": "r²SCAN+rVV10, with Bader's analysis of the density", "program": "our DFT code", "known_error": "In our tests on over 100 crystals, our DFT code's and VASP's mean charges of an element differed by 0.01 e in the median, and by about 0.3 e at most, in perchlorates, where our DFT code's match a calculation with all the electrons."}, "notes": ["Sites are numbered by element in the order of the structure's list, and are given only where an element's atoms differ by 0.05 e or more.", "A Bader charge is not an oxidation state: in a salt it's usually smaller, and in an alloy it also counts how the atoms share the space.", "Our own script averages the atoms' charges, and gives any maximum of the density on a bond between two like atoms of a non-metal or metalloid to those atoms.", "Electrons between the atoms, as in an electride, count as an atom's unless the density has a maximum there.", "The values leave out spin–orbit coupling."], "structure": {"cell": {"a": 21.848, "b": 4.303, "c": 4.322}, "sites": [["Ca", "4c", 0.1144, 0.25, 0.2329], ["Zn", "4c", 0.25, 0.25, 0.7331], ["Sb", "4c", 0.0011, 0.25, 0.7261], ["Sb", "4c", 0.3282, 0.25, 0.2334]], "relaxed_in": "r²SCAN+rVV10", "starting_structure": "a guess, made by putting other elements into another crystal's structure, and relaxing or resizing it with learned potentials"}, "values": {"mean_charges_e": {"Ca": 1.4, "Zn": 0.27, "Sb": -0.84}, "charges_of_unlike_sites_e": {"Sb1": -0.62, "Sb2": -1.05}, "mean_basin_volumes_Å3": {"Ca": 14.9, "Zn": 16.7, "Sb": 35.0}}, "ground_state": {"method": "r²SCAN+rVV10", "program": "our DFT code", "energy_above_hull_meV_per_atom": 16, "magnetic_order": "none"}, "run_times": {"this_property": ["Our DFT code, r²SCAN+rVV10 single point with Bader charges (16 atoms, 252 k-points): 31 s on 16 vCPUs (AMD EPYC)."]}}